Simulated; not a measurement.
{"material": "P4₂/mnm RuO₂(101) on Cmc2₁ BaMgF₄(010)", "family": "metals on semiconductors and insulators", "design": {"substrate": "BaMgF4", "film": "RuO2", "fit": 1}, "method": "One abrupt interface between two stoichiometric slabs in vacuum, at 0 K, with the film strained to the substrate. Indices are on the axes of each space group's standard setting. Each crystal was relaxed beforehand in r²SCAN+rVV10 in VASP. The learned potential PET-MAD ranked its faces and endings, and with D3 chose the arrangement, and but for magnetic metals and some other magnets set the film's thinning and inner displacements and each slab's far face, which DFT holds as they are. r²SCAN+rVV10 in our DFT code (PAW, 480 eV, dipole correction) relaxed up to 6 Å on each side of the interface, and the same atoms of each slab alone, for up to three pairs of endings. The values are those of the pair with the highest work of separation less the cost of its two cuts, which is the potential's less what the bare slabs gain in DFT. Band edges are those of the unstrained bulk crystals in HSE06, plus any spin–orbit shift from r²SCAN in VASP, lined up by the atoms' potentials in each slab's middle, and followed to the interface along any field there.", "check_against_measurements": {"summary": "The barriers were compared with published measurements on 249 pairs, whatever face was measured and with a pair's two barriers related by its measured gap, and were 0.45 eV off for electrons and 0.53 for holes (root mean square), with the largest misses on wide gaps. Their differences between two substrates under one metal beat predicting none, though for electrons only narrowly without the gaps of over 5 eV, but those between two metals on one substrate didn't: they were 0.44 eV off against 0.38, though 70% of those measured at 0.2 eV or more had the right sign. The works were compared with those of 62 pairs, mostly from liquid drops on ceramics or glass and then raised by 28% (the median by which the solid metals' calculated surface energies exceed their liquids' measured surface tensions), and were 0.76 J/m² too high on average, most of all on nitrides, SiC and diamond, and their differences were worse than predicting none (1.04 against 0.54 J/m²). The dipole is unchecked. Where two metals' barriers were calculated to differ by 0.65 eV or more, the measured difference was typically a third of that, so a ranking of metals is the calculation's, and may not hold in real contacts. The 25 electron barriers that were calculated at 0.6 eV or less, with 1.5 eV or more for holes, were 0.5 eV too low on average. About a fifth of the library was added after this comparison: most of its magnets, ordered alloys and semimetals, every crystal of over 24 atoms, and those with Pr, Nd or a noble gas. Eleven electron barriers with those metals, seven of them Cr's, were then 0.77 eV off, or 0.43 without Cr on BN, which was 2.2 eV too low. Three more were stopped unfinished.", "properties": {"electron barrier": {"bar": "missed, with an error in a change of substrate of 0.63 eV, against a bar of 0.40 and 1.31 for predicting no change", "least_change_taken_as_resolved": "0.65 eV"}, "hole barrier": {"bar": "missed, with an error in a change of substrate of 0.80 eV, against a bar of 0.40 and 1.71 for predicting no change", "least_change_taken_as_resolved": "0.8 eV"}}, "failed": {"a barrier's change between two metals on one substrate": "an error of 0.44 eV, against a bar of 0.40 and 0.38 for predicting no change", "work of separation": "an error in a change of 1.04 J/m², against a bar of 0.45 and 0.54 for predicting no change"}}, "known_limit": "Against measurements of liquid metals on crystals with a gap, this method's works of separation did worse than predicting no change. They are those of ideal, clean faces, and can be many times the measured ones, above all on diamond, SiC and nitrides. Our DFT code often warns that a k-mesh, which is shifted off Γ, lacks the crystal's symmetry. For 107 bulk crystals with that warning, the HSE06 gaps were within 0.1 eV of VASP's. Its effect on the slabs is untested.", "warnings": ["Nothing tests how far the two crystals would react in time, or whether this interface could be grown. Other faces, endings or oxygen contents can give very different values."], "substrate": {"formula": "BaMgF4", "space_group": "Cmc2_1", "lattice_lengths_A": [4.108, 14.245, 5.765], "face": "(010)", "cells_in_the_ending": 1, "outer_planes_before_relaxing": "F, F at 0.4 Å, Ba at 0.7 Å, MgF at 1.6 Å", "on_the_relaxed_bare_face": "each element's outermost atom lies at a depth of 0.0 Å for F, 0.9 Å for Ba and 1.4 Å for Mg", "hse06_gap_eV": 9.46, "r2scan_rvv10_gap_without_spin_orbit_coupling_eV": 8.11, "spin_orbit_coupling_included": true, "bare_ionisation_energy_eV": 10.17, "bare_electron_affinity_eV": 0.71}, "film": {"formula": "RuO2", "space_group": "P4_2/mnm", "lattice_lengths_A": [4.469, 4.469, 3.11], "face": "(101)", "cells_in_the_ending": 1, "outer_planes_before_relaxing": "O₂, Ru₂ at 0.8 Å, O₂ at 1.6 Å, O₂ at 2.6 Å", "on_the_relaxed_bare_face": "each element's outermost atom lies at a depth of 0.0 Å for O and 0.8 Å for Ru", "note": "The lattice lengths are the unstrained crystal's, and the bare levels the strained film's.", "bare_work_function_eV": 5.37}, "fit": "4 cells of RuO₂(101) on 4 of BaMgF₄(010), with [1-1-1] along [10-1], in 94.7 Å² and 264 atoms; the film is strained by +0.8% and −3.4% in the plane and +1.2% along its normal", "values": {"electron_barrier_eV": 4.35, "hole_barrier_eV": 5.11, "work_of_separation_J_per_m2": 0.46, "shortest_distance_across_A": 2.27, "interface_dipole_eV": 0.3}, "standard_errors": {}, "definitions": {"electron_barrier_eV": "The substrate's conduction edge less the Fermi level.", "hole_barrier_eV": "The Fermi level less the substrate's valence edge.", "work_of_separation_J_per_m2": "The energy to part the interface into two relaxed slabs, with the film still strained.", "shortest_distance_across_A": "The shortest distance between an atom of the substrate and one of the film.", "interface_dipole_eV": "How far joining raises the film's levels against the substrate's, from where a common vacuum level puts them."}, "search": ["the learned potential PET-MAD, with D3's dispersion, relaxed 32 placings, and has a work of separation of 0.42 J/m² for this one", "BaMgF₄ ends, before relaxing and in one cell of its face, in F, F at 0.4 Å, Ba at 0.7 Å, MgF at 1.6 Å", "RuO₂ ends, before relaxing and in one cell of its face, in O₂, Ru₂ at 0.8 Å, O₂ at 1.6 Å, O₂ at 2.6 Å"], "other_endings": [], "bonding": "shortest distance across 2.27 Å (Ru–F, the film's atom first); contacts within 1.17 times their covalent radii and 0.7 Å of both atoms' shortest: Ru–F 2.1 per nm² at 2.27–2.29 Å, O–Ba 5.3 per nm² at 2.62–3.06 Å, Ru–Ba 1.1 per nm² at 3.56 Å", "structure": {"cell_A": [[4.108, 5.765, 0.0], [-12.325, 5.765, 0.0], [0.0, 0.0, 48.0]], "symbols": "F F Ba Mg F F F F Mg Ba F F F F Ba Mg F F F F Mg Ba F F F F Ba Mg F F F F Mg Ba F F F F Ba Mg F F F F Mg Ba F F F F Ba Mg F F F F Mg Ba F F F F Ba Mg F F F F Mg Ba F F F F Ba Mg F F F F Mg Ba F F F F Ba Mg F F F F Mg Ba F F F F Ba Mg F F F F Mg Ba F F F F Ba Mg F F F F Mg Ba F F F F Ba Mg F F F F Mg Ba F F F F Ba Mg F F F F Mg Ba F F O O Ru Ru O O O O Ru Ru O O O O Ru Ru O O O O Ru Ru O O O O Ru Ru O O O O Ru Ru O O O O Ru Ru O O O O Ru Ru O O O O Ru Ru O O O O Ru Ru O O O O Ru Ru O O O O Ru Ru O O O O Ru Ru O O O O Ru Ru O O O O Ru Ru O O O O Ru Ru O O O O Ru Ru O O O O Ru Ru O O O O Ru Ru O O O O Ru Ru O O", "substrate_atoms": 144, "positions_from_the_learned_potential_A": [[-6.16, 10.08, 7.28], [-6.16, 7.2, 7.66], [-8.22, 8.66, 8.15], [-10.27, 5.61, 8.73], [-8.22, 11.34, 8.9], [-6.16, 9.65, 9.81], [-6.16, 6.73, 10.36], [-8.22, 8.43, 11.19], [-6.16, 8.46, 11.33], [-8.22, 11.52, 12.16], [-6.16, 9.96, 12.52], [-6.16, 7.28, 12.88], [-8.22, 10.16, 14.41], [-4.11, 7.08, 14.77], [-6.16, 8.63, 15.13], [-8.22, 11.33, 15.96], [-10.27, 5.54, 16.08], [-8.22, 9.58, 16.89], [-8.22, 6.7, 17.52], [-6.16, 8.42, 18.33], [-8.22, 8.45, 18.45], [-10.27, 5.75, 19.28], [-8.22, 9.96, 19.64], [-4.11, 7.28, 20.01], [-6.16, 10.16, 21.53], [-6.16, 7.08, 21.9], [-8.22, 8.63, 22.25], [-10.23, 5.57, 23.08], [-8.2, 11.4, 23.28], [-6.22, 9.61, 24.1], [-6.29, 6.76, 24.71], [-4.13, 8.28, 25.37], [-6.06, 8.49, 25.74], [-8.27, 6.02, 26.47], [-6.05, 10.12, 26.75], [-5.82, 7.13, 27.33], [-6.16, 4.31, 7.28], [-2.05, 7.2, 7.66], [-4.11, 8.66, 8.15], [-6.16, 5.61, 8.73], [-8.22, 5.57, 8.9], [-6.16, 3.89, 9.81], [-2.05, 6.73, 10.36], [-4.11, 8.43, 11.19], [-2.05, 8.46, 11.33], [-8.22, 5.75, 12.16], [-6.16, 4.2, 12.52], [-2.05, 7.28, 12.88], [-8.22, 4.4, 14.41], [-0.0, 7.08, 14.77], [-2.05, 8.63, 15.13], [-8.22, 5.57, 15.96], [-6.16, 5.54, 16.08], [-4.11, 9.58, 16.89], [-4.11, 6.7, 17.52], [-2.05, 8.42, 18.33], [-4.11, 8.45, 18.45], [-6.16, 5.75, 19.28], [-8.22, 4.2, 19.64], [-0.0, 7.28, 20.01], [-6.16, 4.4, 21.53], [-2.05, 7.08, 21.9], [-4.11, 8.61, 22.28], [-6.18, 5.56, 23.11], [-8.19, 5.45, 23.18], [-6.08, 3.73, 23.99], [-1.97, 6.72, 24.7], [-4.14, 2.77, 25.77], [-2.19, 8.43, 25.68], [-4.11, 5.53, 26.22], [-6.4, 4.36, 26.48], [-2.31, 7.2, 27.35], [2.05, 4.31, 7.28], [-10.27, 7.2, 7.66], [-0.0, 2.89, 8.15], [2.06, 5.61, 8.73], [-0.0, 5.57, 8.9], [2.05, 3.89, 9.81], [-10.27, 6.73, 10.36], [0.0, 2.66, 11.19], [-10.27, 8.46, 11.33], [0.0, 5.75, 12.16], [2.05, 4.2, 12.52], [-10.27, 7.28, 12.88], [0.0, 4.4, 14.41], [-8.22, 7.08, 14.77], [-10.27, 8.63, 15.13], [0.0, 5.57, 15.96], [2.05, 5.54, 16.08], [0.0, 3.82, 16.89], [0.0, 0.94, 17.52], [-10.27, 8.42, 18.33], [0.0, 2.69, 18.45], [2.05, 5.75, 19.28], [0.0, 4.2, 19.64], [-8.22, 7.28, 20.01], [2.05, 4.4, 21.53], [-10.27, 7.08, 21.9], [0.0, 2.86, 22.25], [2.04, 5.6, 23.09], [0.0, 5.51, 23.22], [2.18, 3.91, 24.07], [-10.0, 6.88, 24.48], [-8.16, 8.57, 25.79], [-10.38, 8.48, 25.56], [-8.29, 11.36, 26.24], [1.87, 4.2, 26.76], [-10.53, 7.14, 26.86], [-2.05, 4.31, 7.28], [-2.05, 1.43, 7.66], [-4.11, 2.89, 8.15], [-2.05, 5.61, 8.73], [-4.11, 5.57, 8.9], [-2.05, 3.89, 9.81], [-2.05, 0.96, 10.36], [-4.11, 2.66, 11.19], [-2.05, 2.69, 11.33], [-4.11, 5.75, 12.16], [-2.05, 4.2, 12.52], [-2.05, 1.51, 12.88], [-4.11, 4.4, 14.41], [-0.0, 1.32, 14.77], [-2.05, 2.87, 15.13], [-4.11, 5.57, 15.96], [-2.05, 5.54, 16.08], [-4.11, 3.82, 16.89], [0.0, 6.7, 17.52], [-2.05, 2.66, 18.33], [-4.11, 2.69, 18.45], [-2.05, 5.75, 19.28], [-4.11, 4.2, 19.64], [-0.0, 1.51, 20.01], [-2.05, 4.4, 21.53], [-2.05, 1.32, 21.9], [-4.12, 2.89, 22.2], [-2.04, 5.57, 23.1], [-4.12, 5.61, 23.28], [-2.19, 3.78, 23.97], [1.98, 6.74, 24.72], [-0.01, 2.57, 25.18], [-1.94, 2.77, 25.61], [0.05, 6.0, 26.49], [-1.84, 4.41, 26.49], [-1.87, 1.84, 27.31], [-6.78, 10.28, 40.72], [2.87, 4.2, 40.64], [-8.21, 11.14, 39.92], [-10.28, 8.47, 39.93], [-8.52, 7.96, 39.12], [-5.85, 8.22, 39.18], [2.02, 3.48, 38.17], [-7.85, 10.49, 38.14], [0.66, 4.57, 37.39], [-8.57, 8.85, 37.37], [-6.84, 8.5, 36.56], [-9.3, 7.24, 36.59], [-8.62, 9.75, 35.6], [1.01, 3.8, 35.57], [2.35, 5.05, 34.79], [-6.89, 9.37, 34.8], [-10.3, 7.56, 34.0], [-7.61, 7.74, 34.02], [-6.96, 10.25, 33.04], [2.7, 4.3, 33.01], [-8.31, 11.32, 32.22], [-10.36, 8.45, 32.26], [-8.61, 8.09, 31.48], [-5.93, 8.25, 31.42], [1.9, 3.52, 30.51], [-7.96, 10.55, 30.45], [-10.69, 6.16, 29.72], [-8.66, 8.88, 29.74], [-7.06, 8.61, 28.91], [-9.35, 7.26, 29.06], [-0.62, 7.4, 40.72], [-3.29, 7.08, 40.64], [-2.04, 8.26, 39.92], [-4.12, 5.58, 39.93], [-2.35, 5.07, 39.12], [0.32, 5.34, 39.18], [-4.15, 6.36, 38.17], [-1.69, 7.61, 38.14], [-5.5, 7.45, 37.39], [-2.41, 5.97, 37.37], [-0.68, 5.62, 36.56], [-3.14, 4.36, 36.59], [-2.46, 6.86, 35.6], [-5.16, 6.69, 35.57], [-3.81, 7.93, 34.79], [-0.73, 6.49, 34.8], [-4.13, 4.69, 33.97], [-1.46, 4.86, 33.99], [-0.78, 7.36, 33.03], [-3.45, 7.2, 32.99], [-2.11, 8.43, 32.21], [-4.18, 5.61, 32.18], [-2.46, 5.22, 31.35], [0.22, 5.35, 31.47], [-4.25, 6.52, 30.41], [-1.76, 7.7, 30.41], [-4.51, 3.32, 29.68], [-2.48, 6.07, 29.61], [-0.8, 5.6, 28.92], [-3.34, 4.55, 28.89], [-5.75, 5.96, 40.72], [-8.43, 5.64, 40.64], [-7.18, 6.81, 39.92], [-5.15, 9.91, 39.93], [-7.49, 3.63, 39.12], [-4.82, 3.9, 39.18], [-9.28, 4.92, 38.17], [-6.82, 6.17, 38.14], [-10.64, 6.01, 37.39], [-7.54, 4.53, 37.37], [-5.82, 4.18, 36.56], [-4.17, 8.69, 36.59], [-7.59, 5.42, 35.6], [-10.29, 5.25, 35.57], [-8.95, 6.49, 34.79], [-5.87, 5.05, 34.8], [-5.17, 9.0, 33.99], [-6.59, 3.42, 34.02], [-5.91, 5.93, 33.02], [-8.59, 5.74, 33.01], [-7.25, 6.98, 32.2], [-5.23, 9.88, 32.23], [-7.59, 3.75, 31.46], [-4.88, 3.95, 31.46], [-9.38, 5.01, 30.51], [-6.93, 6.25, 30.39], [-5.63, 7.65, 29.58], [-7.6, 4.52, 29.7], [-5.95, 4.21, 28.97], [-4.35, 8.84, 28.93], [0.41, 3.08, 40.72], [-2.26, 2.76, 40.64], [-1.02, 3.93, 39.92], [1.02, 7.02, 39.93], [-1.33, 0.75, 39.12], [-10.98, 6.78, 39.18], [-3.12, 2.04, 38.17], [-0.66, 3.28, 38.14], [-4.47, 3.12, 37.39], [-1.38, 1.64, 37.37], [0.35, 1.3, 36.56], [1.99, 5.8, 36.59], [-1.43, 2.54, 35.6], [-4.13, 2.36, 35.57], [-2.79, 3.61, 34.79], [0.3, 2.17, 34.8], [1.0, 6.13, 33.98], [-0.43, 0.54, 34.02], [0.22, 3.04, 33.03], [-2.45, 2.86, 32.98], [-1.13, 4.09, 32.18], [0.94, 7.01, 32.2], [-1.43, 0.88, 31.39], [-11.07, 6.81, 31.49], [-3.23, 2.11, 30.42], [-0.8, 3.28, 30.38], [0.56, 4.62, 29.74], [-1.5, 1.58, 29.57], [0.2, 1.16, 28.89], [1.84, 5.75, 28.99]], "relaxed_positions_A": [[-6.16, 10.08, 7.28], [-6.16, 7.2, 7.66], [-8.22, 8.66, 8.15], [-10.27, 5.61, 8.73], [-8.22, 11.34, 8.9], [-6.16, 9.65, 9.81], [-6.16, 6.73, 10.36], [-8.22, 8.43, 11.19], [-6.16, 8.46, 11.33], [-8.22, 11.52, 12.16], [-6.16, 9.96, 12.52], [-6.16, 7.28, 12.88], [-8.22, 10.16, 14.41], [-4.11, 7.08, 14.77], [-6.16, 8.63, 15.13], [-8.22, 11.33, 15.96], [-10.27, 5.54, 16.08], [-8.22, 9.58, 16.89], [-8.22, 6.7, 17.52], [-6.16, 8.42, 18.33], [-8.22, 8.45, 18.45], [-10.27, 5.75, 19.28], [-8.22, 9.96, 19.64], [-4.11, 7.28, 20.01], [-6.16, 10.16, 21.53], [-6.16, 7.08, 21.9], [-8.21, 8.63, 22.25], [-10.22, 5.57, 23.09], [-8.19, 11.41, 23.29], [-6.23, 9.61, 24.08], [-6.31, 6.76, 24.72], [-4.13, 8.26, 25.33], [-6.05, 8.5, 25.74], [-8.26, 6.07, 26.57], [-6.03, 10.13, 26.74], [-5.78, 7.13, 27.34], [-6.16, 4.31, 7.28], [-2.05, 7.2, 7.66], [-4.11, 8.66, 8.15], [-6.16, 5.61, 8.73], [-8.22, 5.57, 8.9], [-6.16, 3.89, 9.81], [-2.05, 6.73, 10.36], [-4.11, 8.43, 11.19], [-2.05, 8.46, 11.33], [-8.22, 5.75, 12.16], [-6.16, 4.2, 12.52], [-2.05, 7.28, 12.88], [-8.22, 4.4, 14.41], [0.0, 7.08, 14.77], [-2.05, 8.63, 15.13], [-8.22, 5.57, 15.96], [-6.16, 5.54, 16.08], [-4.11, 9.58, 16.89], [-4.11, 6.7, 17.52], [-2.05, 8.42, 18.33], [-4.11, 8.45, 18.45], [-6.16, 5.75, 19.28], [-8.22, 4.2, 19.64], [0.0, 7.28, 20.01], [-6.16, 4.4, 21.53], [-2.05, 7.08, 21.9], [-4.11, 8.62, 22.28], [-6.19, 5.57, 23.12], [-8.19, 5.45, 23.14], [-6.07, 3.73, 23.99], [-1.96, 6.72, 24.7], [-4.14, 2.78, 25.78], [-2.19, 8.44, 25.68], [-4.11, 5.53, 26.18], [-6.41, 4.38, 26.46], [-2.32, 7.21, 27.35], [2.05, 4.31, 7.28], [-10.27, 7.2, 7.66], [-0.0, 2.89, 8.15], [2.06, 5.61, 8.73], [-0.0, 5.57, 8.9], [2.05, 3.89, 9.81], [-10.27, 6.73, 10.36], [0.0, 2.66, 11.19], [-10.27, 8.46, 11.33], [0.0, 5.75, 12.16], [2.05, 4.2, 12.52], [-10.27, 7.28, 12.88], [0.0, 4.4, 14.41], [-8.22, 7.08, 14.77], [-10.27, 8.63, 15.13], [0.0, 5.57, 15.96], [2.05, 5.54, 16.08], [0.0, 3.82, 16.89], [0.0, 0.94, 17.52], [-10.27, 8.42, 18.33], [0.0, 2.69, 18.45], [2.05, 5.75, 19.28], [0.0, 4.2, 19.64], [-8.22, 7.28, 20.01], [2.05, 4.4, 21.53], [-10.27, 7.08, 21.9], [0.01, 2.86, 22.25], [2.04, 5.6, 23.09], [0.01, 5.5, 23.22], [2.2, 3.9, 24.06], [-9.98, 6.86, 24.5], [-8.16, 8.59, 25.8], [-10.37, 8.49, 25.56], [-8.28, 11.37, 26.2], [1.88, 4.22, 26.75], [-10.55, 7.16, 26.87], [-2.05, 4.31, 7.28], [-2.05, 1.43, 7.66], [-4.11, 2.89, 8.15], [-2.05, 5.61, 8.73], [-4.11, 5.57, 8.9], [-2.05, 3.89, 9.81], [-2.05, 0.96, 10.36], [-4.11, 2.66, 11.19], [-2.05, 2.69, 11.33], [-4.11, 5.75, 12.16], [-2.05, 4.2, 12.52], [-2.05, 1.51, 12.88], [-4.11, 4.4, 14.41], [0.0, 1.32, 14.77], [-2.05, 2.87, 15.13], [-4.11, 5.57, 15.96], [-2.05, 5.54, 16.08], [-4.11, 3.82, 16.89], [0.0, 6.7, 17.52], [-2.05, 2.66, 18.33], [-4.11, 2.69, 18.45], [-2.05, 5.75, 19.28], [-4.11, 4.2, 19.64], [0.0, 1.51, 20.01], [-2.05, 4.4, 21.53], [-2.05, 1.32, 21.9], [-4.12, 2.9, 22.2], [-2.03, 5.58, 23.1], [-4.12, 5.62, 23.28], [-2.2, 3.78, 23.96], [1.98, 6.74, 24.72], [-0.0, 2.58, 25.14], [-1.94, 2.77, 25.6], [0.05, 6.01, 26.48], [-1.83, 4.42, 26.48], [-1.84, 1.85, 27.32], [-6.79, 10.27, 40.7], [2.87, 4.19, 40.62], [-8.21, 11.12, 39.9], [-10.29, 8.45, 39.91], [-8.52, 7.94, 39.11], [-5.85, 8.2, 39.17], [2.01, 3.46, 38.15], [-7.85, 10.47, 38.12], [0.66, 4.55, 37.37], [-8.57, 8.83, 37.36], [-6.85, 8.49, 36.54], [-9.31, 7.23, 36.57], [-8.63, 9.73, 35.58], [1.0, 3.79, 35.56], [2.35, 5.04, 34.78], [-6.9, 9.36, 34.78], [-10.3, 7.55, 34.0], [-7.62, 7.74, 34.01], [-6.96, 10.24, 33.02], [2.69, 4.29, 32.99], [-8.31, 11.32, 32.21], [-10.37, 8.44, 32.25], [-8.63, 8.07, 31.46], [-5.95, 8.24, 31.39], [1.89, 3.52, 30.5], [-7.94, 10.55, 30.44], [-10.67, 6.17, 29.73], [-8.66, 8.9, 29.72], [-7.06, 8.58, 28.91], [-9.37, 7.3, 29.04], [-0.62, 7.39, 40.7], [-3.3, 7.07, 40.62], [-2.05, 8.24, 39.9], [-4.12, 5.57, 39.91], [-2.36, 5.06, 39.11], [0.31, 5.32, 39.17], [-4.15, 6.34, 38.15], [-1.69, 7.59, 38.12], [-5.5, 7.43, 37.37], [-2.41, 5.95, 37.36], [-0.68, 5.6, 36.54], [-3.15, 4.35, 36.57], [-2.46, 6.85, 35.58], [-5.16, 6.67, 35.56], [-3.82, 7.92, 34.78], [-0.74, 6.48, 34.78], [-4.13, 4.68, 33.96], [-1.47, 4.86, 33.99], [-0.79, 7.35, 33.02], [-3.45, 7.18, 32.97], [-2.11, 8.43, 32.2], [-4.19, 5.6, 32.17], [-2.47, 5.2, 31.33], [0.19, 5.34, 31.45], [-4.26, 6.5, 30.4], [-1.75, 7.7, 30.4], [-4.48, 3.34, 29.67], [-2.48, 6.09, 29.6], [-0.81, 5.59, 28.92], [-3.32, 4.55, 28.87], [-5.76, 5.94, 40.7], [-8.43, 5.63, 40.62], [-7.19, 6.8, 39.9], [-5.15, 9.89, 39.91], [-7.49, 3.62, 39.11], [-4.82, 3.88, 39.17], [-9.29, 4.9, 38.15], [-6.83, 6.15, 38.12], [-10.64, 5.99, 37.37], [-7.55, 4.51, 37.36], [-5.82, 4.16, 36.54], [-4.17, 8.67, 36.57], [-7.6, 5.41, 35.58], [-10.3, 5.23, 35.56], [-8.95, 6.48, 34.78], [-5.87, 5.04, 34.78], [-5.17, 8.98, 33.97], [-6.59, 3.42, 34.02], [-5.92, 5.92, 33.0], [-8.6, 5.72, 32.98], [-7.27, 6.97, 32.18], [-5.24, 9.86, 32.21], [-7.6, 3.72, 31.45], [-4.9, 3.95, 31.46], [-9.37, 5.0, 30.48], [-6.94, 6.23, 30.35], [-5.64, 7.62, 29.56], [-7.59, 4.48, 29.68], [-5.95, 4.17, 28.95], [-4.35, 8.83, 28.92], [0.4, 3.06, 40.7], [-2.27, 2.75, 40.62], [-1.02, 3.92, 39.9], [1.01, 7.01, 39.91], [-1.33, 0.74, 39.11], [-10.99, 6.76, 39.17], [-3.12, 2.02, 38.15], [-0.66, 3.27, 38.12], [-4.48, 3.11, 37.37], [-1.38, 1.63, 37.36], [0.34, 1.28, 36.54], [1.99, 5.79, 36.57], [-1.44, 2.52, 35.58], [-4.13, 2.35, 35.56], [-2.79, 3.59, 34.78], [0.29, 2.15, 34.78], [1.0, 6.1, 33.97], [-0.44, 0.54, 34.02], [0.21, 3.04, 33.02], [-2.46, 2.83, 32.96], [-1.15, 4.08, 32.16], [0.93, 6.98, 32.18], [-1.44, 0.85, 31.37], [-11.09, 6.81, 31.48], [-3.23, 2.09, 30.41], [-0.81, 3.26, 30.35], [0.54, 4.59, 29.71], [-1.5, 1.55, 29.56], [0.19, 1.15, 28.88], [1.8, 5.76, 28.98]], "largest_force_eV_per_A": 0.076}, "run_times": ["structure search with the learned potential PET-MAD and D3 (264 atoms): 519 s on 16 vCPUs (AMD EPYC).", "r²SCAN+rVV10 potentials and edges of a bulk crystal in our DFT code (12 atoms): 6 s on 16 vCPUs (AMD EPYC).", "HSE06 band edges of a bulk crystal in our DFT code (12 atoms): 13 s on 16 vCPUs (AMD EPYC).", "r²SCAN+rVV10 relaxation of a slab in our DFT code, 3 runs (120 to 264 atoms): 86 to 584 s each on 16 vCPUs (AMD EPYC).", "r²SCAN+rVV10 single point of a slab in our DFT code (264 atoms): 666 s on 60 vCPUs (Intel Xeon).", "r²SCAN+rVV10 single point of a slab in our DFT code, 2 runs (120 to 144 atoms): 239 to 390 s each on 16 vCPUs (AMD EPYC)."]}